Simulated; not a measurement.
{"material": "Pmc2₁ AlGaN₂(100) [wurtzite (11-20)] on P6₃/mmc CuAlO₂(11-20)", "family": "junctions of semiconductors and insulators", "design": {"substrate": "CuAlO2 P6_3/mmc", "film": "AlGaN2", "fit": 1}, "method": "One abrupt interface between two stoichiometric slabs in vacuum, at 0 K, with the film strained to the substrate. Indices are on the axes of each space group's standard setting. Each crystal was relaxed beforehand in r²SCAN+rVV10 in VASP. The learned potential PET-MAD ranked its faces and endings, and with D3 chose the arrangement, and but for magnetic metals and some other magnets set the film's thinning and inner displacements and each slab's far face, which DFT holds as they are. r²SCAN+rVV10 in our DFT code (PAW, 480 eV, dipole correction) relaxed up to 6 Å on each side of the interface, and the same atoms of each slab alone, for up to three pairs of endings. The values are those of the pair with the highest work of separation less the cost of its two cuts, which is the potential's less what the bare slabs gain in DFT. Band edges are those of the unstrained bulk crystals in HSE06, plus any spin–orbit shift from r²SCAN in VASP, lined up by the atoms' potentials in each slab's middle, and followed to the interface along any field there.", "check_against_measurements": {"summary": "The valence offsets were compared with published measurements on 103 pairs, whatever face was measured, and the conduction offsets on 40, many of them derived from measured gaps. They were 0.91 and 0.93 eV off (root mean square). Half of the valence offsets were within 0.38 eV, but 19 missed by over 1 eV, and the worst by 3.9 eV. Sorted afterwards, those with a face that is said to be made neutral by a partly filled plane, or with a warning of a field, did no better than predicting no change, and those with a gap of over 6 eV were about 1.2 eV off. The work and the dipole are unchecked. About a fifth of the library was added after this comparison: most of its magnets, ordered alloys and semimetals, every crystal of over 24 atoms, and those with Pr, Nd or a noble gas.", "properties": {"valence offset": {"bar": "missed, with a mean error in a change of 0.92 eV, against a bar of 0.35 and 1.76 for predicting no change", "least_change_taken_as_resolved": "0.95 eV"}, "conduction offset": {"bar": "missed, with a mean error in a change of 0.70 eV, against a bar of 0.35 and 1.42 for predicting no change", "least_change_taken_as_resolved": "0.95 eV"}}}, "warnings": ["Under this face, AlGaN₂'s ordered cell has planes with unlike shares of Ga and Al, where a random alloy's are alike. So its bare levels and the values belong to this ordering and ending, and needn't be the alloy's.", "AlGaN₂ is a small ordered cell, which stands for a crystal whose mixed atoms are usually disordered. Its gap and band edges may differ from a random one's by a few tenths of an eV.", "Nothing tests how far the two crystals would react in time, or whether this interface could be grown. Other faces, endings or oxygen contents can give very different values."], "substrate": {"formula": "CuAlO2", "space_group": "P6_3/mmc", "lattice_lengths_A": [2.834, 2.834, 11.297], "face": "(11-20)", "cells_in_the_ending": 1, "outer_planes_before_relaxing": "Cu₂Al₂O₄, Cu₂Al₂O₄ at 1.4 Å, Cu₂Al₂O₄ at 2.8 Å", "on_the_relaxed_bare_face": "each element's outermost atom lies at a depth of 0.0 Å for O, 0.1 Å for Cu and 0.3 Å for Al", "hse06_gap_eV": 3.5, "r2scan_rvv10_gap_without_spin_orbit_coupling_eV": 2.26, "spin_orbit_coupling_included": true, "bare_ionisation_energy_eV": 5.6, "bare_electron_affinity_eV": 2.09}, "film": {"formula": "AlGaN2", "space_group": "Pmc2_1", "lattice_lengths_A": [3.141, 5.435, 5.088], "face": "(100)", "cells_in_the_ending": 1, "outer_planes_before_relaxing": "Al₂N₂, Ga₂N₂ at 1.6 Å", "on_the_relaxed_bare_face": "each element's outermost atom lies at a depth of 0.0 Å for N, 0.2 Å for Al and 1.5 Å for Ga", "note": "The lattice lengths are the unstrained crystal's, and the bare levels the strained film's.", "hse06_gap_eV": 4.39, "r2scan_rvv10_gap_without_spin_orbit_coupling_eV": 3.55, "spin_orbit_coupling_included": true, "bare_ionisation_energy_eV": 6.67, "bare_electron_affinity_eV": 2.28}, "fit": "2 cells of AlGaN₂(100) on 1 of CuAlO₂(11-20), with [001] along [1-100], in 55.4 Å² and 200 atoms; the film is strained by +3.9% and −3.5% in the plane and −0.2% along its normal", "values": {"valence_offset_eV": -0.53, "conduction_offset_eV": 0.35, "work_of_separation_J_per_m2": 2.15, "shortest_distance_across_A": 1.86, "interface_dipole_eV": 0.54, "alignment": "straddling (type I), with the lower conduction edge in CuAlO₂ and the higher valence edge in CuAlO₂"}, "standard_errors": {}, "definitions": {"valence_offset_eV": "The film's valence edge less the substrate's.", "conduction_offset_eV": "The film's conduction edge less the substrate's.", "work_of_separation_J_per_m2": "The energy to part the interface into two relaxed slabs, with the film still strained.", "shortest_distance_across_A": "The shortest distance between an atom of the substrate and one of the film.", "interface_dipole_eV": "How far joining raises the film's levels against the substrate's, from where a common vacuum level puts them."}, "search": ["the learned potential PET-MAD, with D3's dispersion, relaxed 32 placings of 2 pairs of endings, and has a work of separation of 2.25 J/m² for this one", "CuAlO₂ ends, before relaxing and in one cell of its face, in Cu₂Al₂O₄, Cu₂Al₂O₄ at 1.4 Å, Cu₂Al₂O₄ at 2.8 Å", "AlGaN₂ ends, before relaxing and in one cell of its face, in Al₂N₂, Ga₂N₂ at 1.6 Å", "AlGaN₂'s indices are on its ordered cell's axes, and its (100) is the (11-20) face of its parent wurtzite"], "other_endings": ["in the same DFT with AlGaN₂ ending in Ga₂N₂, Al₂N₂ at 1.6 Å, which ranks 0.23 J/m² behind: valence offset −1.05 eV, conduction offset −0.16 eV, dipole +0.35 eV and work of separation 1.91 J/m², with a bare ionisation energy of 7.00 eV for AlGaN₂ and N–Al nearest across (its joined cell's furthest atom, of Ga, moved 0.35 Å)"], "bonding": "shortest distance across 1.86 Å (Al–O, the film's atom first); contacts within 1.17 times their covalent radii and 0.7 Å of both atoms' shortest: Al–O 5.4 per nm² at 1.86–2.02 Å, N–Al 3.6 per nm² at 1.89–1.91 Å, N–Cu 3.6 per nm² at 2.00–2.31 Å, Al–Cu 3.6 per nm² at 2.61–2.70 Å", "structure": {"cell_A": [[4.908, 0.0, 0.0], [0.0, 11.297, 0.0], [0.0, 0.0, 50.4]], "symbols": "Cu Cu Al Al O O O O Cu Cu Al Al O O O O Cu Cu Al Al O O O O Cu Cu Al Al O O O O Cu Cu Al Al O O O O Cu Cu Al Al O O O O Cu Cu Al Al O O O O Cu Cu Al Al O O O O Cu Cu Al Al O O O O Cu Cu Al Al O O O O Cu Cu Al Al O O O O Cu Cu Al Al O O O O Cu Cu Al Al O O O O Ga Ga N N Al Al N N Ga Ga N N Al Al N N Ga Ga N N Al Al N N Ga Ga N N Al Al N N Ga Ga N N Al Al N N Ga Ga N N Al Al N N Ga Ga N N Al Al N N Ga Ga N N Al Al N N Ga Ga N N Al Al N N Ga Ga N N Al Al N N Ga Ga N N Al Al N N Ga Ga N N Al Al N N", "substrate_atoms": 104, "positions_from_the_learned_potential_A": [[3.48, 2.82, 7.29], [1.43, 8.47, 7.3], [0.0, 11.29, 7.48], [0.0, 5.64, 7.48], [3.46, 0.96, 7.22], [1.45, 10.33, 7.23], [1.45, 6.6, 7.22], [3.46, 4.68, 7.23], [0.85, 2.82, 8.76], [4.05, 8.47, 8.76], [2.45, 11.3, 8.56], [2.45, 5.65, 8.56], [0.88, 0.99, 8.71], [4.03, 10.31, 8.71], [4.03, 6.63, 8.71], [0.87, 4.66, 8.72], [3.29, 2.82, 10.1], [1.62, 8.47, 10.1], [4.91, 11.3, 10.16], [4.91, 5.65, 10.16], [3.29, 0.96, 10.09], [1.62, 10.34, 10.09], [1.62, 6.61, 10.09], [3.28, 4.69, 10.09], [0.82, 2.82, 11.54], [4.09, 8.47, 11.54], [2.45, 0.0, 11.51], [2.45, 5.65, 11.51], [0.82, 0.97, 11.54], [4.09, 10.33, 11.54], [4.09, 6.62, 11.54], [0.82, 4.68, 11.54], [3.27, 2.82, 12.95], [1.64, 8.47, 12.95], [4.91, 0.0, 12.95], [4.91, 5.65, 12.95], [3.27, 0.96, 12.95], [1.64, 10.33, 12.95], [1.64, 6.61, 12.95], [3.27, 4.69, 12.95], [0.82, 2.82, 14.37], [4.09, 8.47, 14.37], [2.45, 0.0, 14.37], [2.45, 5.65, 14.37], [0.82, 0.96, 14.37], [4.09, 10.33, 14.37], [4.09, 6.61, 14.37], [0.82, 4.69, 14.37], [3.27, 2.82, 15.78], [1.64, 8.47, 15.78], [4.91, 0.0, 15.78], [4.91, 5.65, 15.78], [3.27, 0.96, 15.78], [1.64, 10.33, 15.78], [1.64, 6.61, 15.78], [3.27, 4.69, 15.78], [0.82, 2.82, 17.2], [4.09, 8.47, 17.2], [2.45, 0.0, 17.2], [2.45, 5.65, 17.2], [0.82, 0.96, 17.2], [4.09, 10.33, 17.2], [4.09, 6.61, 17.2], [0.82, 4.69, 17.2], [3.27, 2.82, 18.62], [1.64, 8.47, 18.62], [4.91, 0.0, 18.62], [4.91, 5.65, 18.62], [3.27, 0.96, 18.62], [1.64, 10.33, 18.62], [1.64, 6.61, 18.62], [3.27, 4.69, 18.62], [0.82, 2.83, 20.02], [4.09, 8.48, 20.04], [2.45, 0.02, 20.04], [2.46, 5.65, 20.03], [0.81, 0.98, 20.03], [4.08, 10.35, 20.05], [4.1, 6.61, 20.03], [0.82, 4.68, 20.05], [3.27, 2.85, 21.55], [1.64, 8.49, 21.44], [4.89, 0.03, 21.45], [0.03, 5.68, 21.44], [3.26, 0.99, 21.47], [1.62, 10.36, 21.46], [1.65, 6.62, 21.4], [3.3, 4.7, 21.51], [0.81, 2.89, 22.91], [4.17, 8.54, 22.84], [2.43, 11.28, 22.92], [2.5, 5.74, 22.88], [0.81, 1.06, 22.86], [4.09, 10.37, 22.89], [4.13, 6.7, 22.8], [0.83, 4.72, 22.97], [3.17, 3.06, 24.3], [1.69, 8.62, 24.31], [0.01, 0.14, 24.25], [0.04, 5.85, 24.24], [3.25, 0.9, 24.28], [1.52, 10.41, 24.29], [1.62, 6.8, 24.01], [3.28, 5.08, 24.5], [4.68, 10.86, 42.99], [2.23, 3.7, 42.99], [2.88, 11.07, 43.18], [0.42, 3.49, 43.18], [2.33, 0.72, 41.68], [4.78, 2.54, 41.68], [0.46, 0.75, 41.65], [2.91, 2.52, 41.65], [4.79, 11.04, 40.05], [2.33, 3.52, 40.05], [2.84, 11.07, 40.08], [0.39, 3.49, 40.08], [2.33, 0.7, 38.51], [4.78, 2.56, 38.51], [0.45, 0.75, 38.51], [2.91, 2.51, 38.51], [4.79, 11.05, 36.94], [2.33, 3.52, 36.94], [2.85, 11.06, 36.94], [0.39, 3.5, 36.94], [2.33, 0.7, 35.38], [4.79, 2.57, 35.38], [0.46, 0.75, 35.38], [2.91, 2.52, 35.38], [4.79, 11.05, 33.81], [2.33, 3.52, 33.81], [2.85, 11.06, 33.81], [0.39, 3.5, 33.81], [2.33, 0.7, 32.24], [4.79, 2.57, 32.24], [0.46, 0.75, 32.24], [2.91, 2.52, 32.24], [4.79, 11.04, 30.67], [2.34, 3.53, 30.7], [2.85, 11.07, 30.65], [0.4, 3.51, 30.7], [2.34, 0.68, 29.06], [4.77, 2.54, 29.19], [0.46, 0.73, 29.07], [2.9, 2.5, 29.16], [4.8, 11.01, 27.5], [2.32, 3.56, 27.63], [2.86, 11.04, 27.44], [0.4, 3.5, 27.65], [2.33, 0.76, 25.91], [4.67, 2.43, 26.34], [0.47, 0.8, 25.96], [2.88, 2.52, 26.19], [4.68, 5.21, 42.99], [2.23, 9.35, 42.99], [2.88, 5.42, 43.18], [0.42, 9.14, 43.18], [2.33, 6.37, 41.68], [4.78, 8.19, 41.68], [0.46, 6.4, 41.65], [2.91, 8.17, 41.65], [4.79, 5.39, 40.05], [2.33, 9.17, 40.05], [2.84, 5.43, 40.08], [0.39, 9.14, 40.08], [2.33, 6.35, 38.51], [4.78, 8.21, 38.51], [0.45, 6.4, 38.51], [2.91, 8.16, 38.51], [4.79, 5.4, 36.94], [2.33, 9.17, 36.94], [2.85, 5.41, 36.94], [0.39, 9.15, 36.94], [2.33, 6.35, 35.38], [4.79, 8.21, 35.38], [0.46, 6.39, 35.38], [2.91, 8.17, 35.38], [4.79, 5.4, 33.81], [2.33, 9.17, 33.81], [2.85, 5.41, 33.81], [0.39, 9.15, 33.81], [2.33, 6.35, 32.24], [4.79, 8.21, 32.24], [0.46, 6.39, 32.24], [2.91, 8.17, 32.24], [4.78, 5.4, 30.69], [2.35, 9.17, 30.67], [2.84, 5.42, 30.66], [0.4, 9.15, 30.68], [2.32, 6.37, 29.09], [4.79, 8.21, 29.15], [0.45, 6.4, 29.11], [2.91, 8.18, 29.09], [4.74, 5.35, 27.6], [2.38, 9.13, 27.47], [2.82, 5.42, 27.52], [0.43, 9.13, 27.54], [2.34, 6.27, 25.83], [4.73, 7.98, 26.24], [0.44, 6.25, 26.03], [2.96, 8.06, 25.97]], "relaxed_positions_A": [[3.48, 2.82, 7.29], [1.43, 8.47, 7.3], [0.0, 11.29, 7.48], [0.0, 5.64, 7.48], [3.46, 0.96, 7.22], [1.45, 10.33, 7.23], [1.45, 6.6, 7.22], [3.46, 4.68, 7.23], [0.85, 2.82, 8.76], [4.05, 8.47, 8.76], [2.45, 11.3, 8.56], [2.45, 5.65, 8.56], [0.88, 0.99, 8.71], [4.03, 10.31, 8.71], [4.03, 6.63, 8.71], [0.87, 4.66, 8.72], [3.29, 2.82, 10.1], [1.62, 8.47, 10.1], [4.91, 11.3, 10.16], [4.91, 5.65, 10.16], [3.29, 0.96, 10.09], [1.62, 10.34, 10.09], [1.62, 6.61, 10.09], [3.28, 4.69, 10.09], [0.82, 2.82, 11.54], [4.09, 8.47, 11.54], [2.45, 0.0, 11.51], [2.45, 5.65, 11.51], [0.82, 0.97, 11.54], [4.09, 10.33, 11.54], [4.09, 6.62, 11.54], [0.82, 4.68, 11.54], [3.27, 2.82, 12.95], [1.64, 8.47, 12.95], [4.91, 0.0, 12.95], [4.91, 5.65, 12.95], [3.27, 0.96, 12.95], [1.64, 10.33, 12.95], [1.64, 6.61, 12.95], [3.27, 4.69, 12.95], [0.82, 2.82, 14.37], [4.09, 8.47, 14.37], [2.45, 0.0, 14.37], [2.45, 5.65, 14.37], [0.82, 0.96, 14.37], [4.09, 10.33, 14.37], [4.09, 6.61, 14.37], [0.82, 4.69, 14.37], [3.27, 2.82, 15.78], [1.64, 8.47, 15.78], [4.91, 0.0, 15.78], [4.91, 5.65, 15.78], [3.27, 0.96, 15.78], [1.64, 10.33, 15.78], [1.64, 6.61, 15.78], [3.27, 4.69, 15.78], [0.82, 2.82, 17.2], [4.09, 8.47, 17.2], [2.45, 0.0, 17.2], [2.45, 5.65, 17.2], [0.82, 0.96, 17.2], [4.09, 10.33, 17.2], [4.09, 6.61, 17.2], [0.82, 4.69, 17.2], [3.27, 2.82, 18.62], [1.64, 8.47, 18.62], [4.91, 0.0, 18.62], [4.91, 5.65, 18.62], [3.27, 0.96, 18.62], [1.64, 10.33, 18.62], [1.64, 6.61, 18.62], [3.27, 4.69, 18.62], [0.82, 2.83, 20.02], [4.09, 8.48, 20.04], [2.45, 0.02, 20.05], [2.47, 5.65, 20.03], [0.81, 0.98, 20.03], [4.08, 10.35, 20.05], [4.1, 6.61, 20.02], [0.83, 4.68, 20.05], [3.27, 2.85, 21.55], [1.64, 8.49, 21.43], [4.89, 0.03, 21.45], [0.03, 5.68, 21.44], [3.26, 0.99, 21.47], [1.62, 10.36, 21.46], [1.65, 6.62, 21.39], [3.3, 4.71, 21.5], [0.8, 2.89, 22.9], [4.17, 8.54, 22.81], [2.43, 11.28, 22.91], [2.5, 5.75, 22.87], [0.81, 1.05, 22.86], [4.08, 10.37, 22.89], [4.13, 6.7, 22.8], [0.84, 4.73, 22.96], [3.16, 3.08, 24.31], [1.63, 8.62, 24.24], [0.0, 0.13, 24.25], [0.04, 5.85, 24.23], [3.24, 0.89, 24.29], [1.51, 10.41, 24.29], [1.62, 6.81, 24.02], [3.28, 5.08, 24.5], [4.68, 10.86, 43.01], [2.23, 3.69, 43.01], [2.88, 11.06, 43.2], [0.42, 3.48, 43.2], [2.33, 0.71, 41.7], [4.78, 2.54, 41.7], [0.46, 0.74, 41.67], [2.91, 2.51, 41.67], [4.79, 11.03, 40.07], [2.33, 3.52, 40.07], [2.84, 11.07, 40.1], [0.39, 3.48, 40.1], [2.33, 0.69, 38.53], [4.78, 2.56, 38.53], [0.45, 0.74, 38.53], [2.9, 2.51, 38.53], [4.78, 11.04, 36.97], [2.33, 3.51, 36.97], [2.84, 11.06, 36.97], [0.39, 3.49, 36.97], [2.33, 0.69, 35.4], [4.78, 2.56, 35.4], [0.46, 0.74, 35.4], [2.91, 2.51, 35.4], [4.78, 11.04, 33.83], [2.33, 3.51, 33.83], [2.84, 11.06, 33.83], [0.39, 3.49, 33.83], [2.33, 0.69, 32.26], [4.78, 2.56, 32.26], [0.46, 0.74, 32.26], [2.91, 2.51, 32.26], [4.79, 11.04, 30.69], [2.33, 3.52, 30.72], [2.85, 11.06, 30.68], [0.4, 3.5, 30.73], [2.34, 0.68, 29.08], [4.77, 2.54, 29.21], [0.46, 0.72, 29.09], [2.91, 2.49, 29.19], [4.81, 11.0, 27.51], [2.32, 3.56, 27.64], [2.87, 11.03, 27.46], [0.39, 3.5, 27.67], [2.34, 0.76, 25.92], [4.69, 2.44, 26.33], [0.47, 0.79, 25.97], [2.89, 2.51, 26.21], [4.68, 5.21, 43.01], [2.23, 9.34, 43.01], [2.88, 5.42, 43.2], [0.42, 9.13, 43.2], [2.33, 6.36, 41.7], [4.78, 8.19, 41.7], [0.46, 6.39, 41.67], [2.91, 8.16, 41.67], [4.79, 5.38, 40.07], [2.33, 9.16, 40.07], [2.84, 5.42, 40.1], [0.39, 9.13, 40.1], [2.33, 6.34, 38.53], [4.78, 8.21, 38.53], [0.45, 6.39, 38.53], [2.9, 8.16, 38.53], [4.78, 5.39, 36.97], [2.33, 9.16, 36.97], [2.84, 5.41, 36.97], [0.39, 9.14, 36.97], [2.33, 6.34, 35.4], [4.78, 8.21, 35.4], [0.46, 6.39, 35.4], [2.91, 8.16, 35.4], [4.78, 5.39, 33.83], [2.33, 9.16, 33.83], [2.84, 5.41, 33.83], [0.39, 9.14, 33.83], [2.33, 6.34, 32.26], [4.78, 8.21, 32.26], [0.46, 6.39, 32.26], [2.91, 8.16, 32.26], [4.78, 5.4, 30.7], [2.34, 9.16, 30.68], [2.84, 5.42, 30.68], [0.4, 9.14, 30.7], [2.32, 6.36, 29.1], [4.79, 8.21, 29.15], [0.45, 6.4, 29.14], [2.92, 8.17, 29.12], [4.73, 5.36, 27.6], [2.39, 9.12, 27.47], [2.82, 5.42, 27.54], [0.44, 9.12, 27.56], [2.35, 6.28, 25.83], [4.78, 8.01, 26.19], [0.45, 6.24, 26.04], [3.0, 8.05, 26.01]], "largest_force_eV_per_A": 0.062}, "run_times": ["structure search with the learned potential PET-MAD and D3 (200 atoms): 582 s on 16 vCPUs (AMD EPYC).", "r²SCAN+rVV10 potentials and edges of a bulk crystal in our DFT code, 2 runs (8 atoms): 5 to 6 s each on 16 vCPUs (AMD EPYC, Intel Xeon).", "HSE06 band edges of a bulk crystal in our DFT code, 2 runs (8 atoms): 7 to 10 s each on 16 vCPUs (AMD EPYC, Intel Xeon).", "r²SCAN+rVV10 relaxation of a slab in our DFT code, 5 runs (96 to 200 atoms): 52 to 1,081 s each on 16 vCPUs (AMD EPYC).", "r²SCAN+rVV10 single point of a slab in our DFT code, 5 runs (96 to 200 atoms): 21 to 199 s each on 16 vCPUs (AMD EPYC)."]}